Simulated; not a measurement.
{"material": "Im-3 IrAs₃(100) on R-3m Ca₂PI(10-14)", "family": "junctions of semiconductors and insulators", "design": {"substrate": "Ca2PI", "film": "IrAs3", "fit": 1}, "method": "One abrupt interface between two stoichiometric slabs in vacuum, at 0 K, with the film strained to the substrate. Indices are on the axes of each space group's standard setting. Each crystal was relaxed beforehand in r²SCAN+rVV10 in VASP. The learned potential PET-MAD ranked its faces and endings, and with D3 chose the arrangement, and but for magnetic metals and some other magnets set the film's thinning and inner displacements and each slab's far face, which DFT holds as they are. r²SCAN+rVV10 in our DFT code (PAW, 480 eV, dipole correction) relaxed up to 6 Å on each side of the interface, and the same atoms of each slab alone, for up to three pairs of endings. The values are those of the pair with the highest work of separation less the cost of its two cuts, which is the potential's less what the bare slabs gain in DFT. Band edges are those of the unstrained bulk crystals in HSE06, plus any spin–orbit shift from r²SCAN in VASP, lined up by the atoms' potentials in each slab's middle, and followed to the interface along any field there.", "check_against_measurements": {"summary": "The valence offsets were compared with published measurements on 103 pairs, whatever face was measured, and the conduction offsets on 40, many of them derived from measured gaps. They were 0.91 and 0.93 eV off (root mean square). Half of the valence offsets were within 0.38 eV, but 19 missed by over 1 eV, and the worst by 3.9 eV. Sorted afterwards, those with a face that is said to be made neutral by a partly filled plane, or with a warning of a field, did no better than predicting no change, and those with a gap of over 6 eV were about 1.2 eV off. The work and the dipole are unchecked. About a fifth of the library was added after this comparison: most of its magnets, ordered alloys and semimetals, every crystal of over 24 atoms, and those with Pr, Nd or a noble gas.", "properties": {"valence offset": {"bar": "missed, with a mean error in a change of 0.92 eV, against a bar of 0.35 and 1.76 for predicting no change", "least_change_taken_as_resolved": "0.95 eV"}, "conduction offset": {"bar": "missed, with a mean error in a change of 0.70 eV, against a bar of 0.35 and 1.42 for predicting no change", "least_change_taken_as_resolved": "0.95 eV"}}}, "known_limit": "Our DFT code often warns that a k-mesh, which is shifted off Γ, lacks the crystal's symmetry. For 107 bulk crystals with that warning, the HSE06 gaps were within 0.1 eV of VASP's. Its effect on the slabs is untested.", "warnings": ["Nothing tests how far the two crystals would react in time, or whether this interface could be grown. Other faces, endings or oxygen contents can give very different values."], "caution": "Some of these results are doubtful; see the notes after them.", "substrate": {"formula": "Ca2PI", "space_group": "R-3m", "lattice_lengths_A": [4.289, 4.289, 22.14], "face": "(10-14)", "cells_in_the_ending": 1, "outer_planes_before_relaxing": "CaPI, Ca at 0.5 Å", "on_the_relaxed_bare_face": "each element's outermost atom lies at a depth of 0.0 Å for I, 0.1 Å for Ca and 0.1 Å for P", "hse06_gap_eV": 2.32, "r2scan_rvv10_gap_without_spin_orbit_coupling_eV": 1.91, "spin_orbit_coupling_included": true, "bare_ionisation_energy_eV": 4.45, "bare_electron_affinity_eV": 2.12}, "film": {"formula": "IrAs3", "space_group": "Im-3", "lattice_lengths_A": [8.492, 8.492, 8.492], "face": "(100)", "cells_in_the_ending": 1, "outer_planes_before_relaxing": "As₂, As₄ at 1.3 Å, Ir₄ at 2.1 Å, As₄ at 3.0 Å (the cut goes through a plane of As₄, and leaves it partly filled, with As₂)", "on_the_relaxed_bare_face": "each element's outermost atom lies at a depth of 0.0 Å for As and 2.1 Å for Ir", "note": "The lattice lengths are the unstrained crystal's, and the bare levels the strained film's.", "hse06_gap_eV": 0.73, "r2scan_rvv10_gap_without_spin_orbit_coupling_eV": 0.4, "spin_orbit_coupling_included": true, "bare_ionisation_energy_eV": 5.03, "bare_electron_affinity_eV": 4.3}, "fit": "1 cell of IrAs₃(100) on 2 of Ca₂PI(10-14), with [010] along [1-210], in 76.2 Å² and 144 atoms; the film is strained by +4.7% and +1.0% in the plane and −1.1% along its normal", "values": {"valence_offset_eV": 1.2, "conduction_offset_eV": -0.39, "work_of_separation_J_per_m2": 0.92, "shortest_distance_across_A": 2.46, "interface_dipole_eV": 1.79, "alignment": "straddling (type I), with the lower conduction edge in IrAs₃ and the higher valence edge in IrAs₃"}, "standard_errors": {}, "definitions": {"valence_offset_eV": "The film's valence edge less the substrate's.", "conduction_offset_eV": "The film's conduction edge less the substrate's.", "work_of_separation_J_per_m2": "The energy to part the interface into two relaxed slabs, with the film still strained.", "shortest_distance_across_A": "The shortest distance between an atom of the substrate and one of the film.", "interface_dipole_eV": "How far joining raises the film's levels against the substrate's, from where a common vacuum level puts them."}, "search": ["the learned potential PET-MAD, with D3's dispersion, relaxed 32 placings, and has a work of separation of 0.87 J/m² for this one", "Ca₂PI ends, before relaxing and in one cell of its face, in CaPI, Ca at 0.5 Å", "IrAs₃ ends, before relaxing and in one cell of its face, in As₂, As₄ at 1.3 Å, Ir₄ at 2.1 Å, As₄ at 3.0 Å (the cut goes through a plane of As₄, and leaves it partly filled, with As₂)"], "other_endings": [], "bonding": "shortest distance across 2.46 Å (As–P, the film's atom first); contacts within 1.17 times their covalent radii and 0.7 Å of both atoms' shortest: As–P 2.6 per nm² at 2.46 Å, As–Ca 5.2 per nm² at 2.81–3.18 Å", "structure": {"cell_A": [[8.578, 0.0, 0.0], [0.0, 8.888, 0.0], [0.0, 0.0, 56.0]], "symbols": "Ca P I Ca Ca P I Ca Ca P I Ca Ca P I Ca Ca P I Ca Ca P I Ca Ca P I Ca Ca P I Ca Ca P I Ca Ca P I Ca Ca P I Ca Ca P I Ca As As As As As As Ir Ir Ir Ir As As As As As As As As As As As As Ir Ir Ir Ir As As As As As As As As As As As As Ir Ir Ir Ir As As As As As As As As As As As As Ir Ir Ir Ir As As As As As As As As As As As As Ir Ir Ir Ir As As As As As As As As As As As As Ir Ir Ir Ir As As As As As As", "substrate_atoms": 48, "positions_from_the_learned_potential_A": [[4.29, 5.64, 6.8], [2.14, 7.39, 6.89], [2.14, 3.0, 6.75], [0.0, 0.37, 7.11], [2.14, 7.64, 9.71], [4.29, 0.62, 9.94], [4.29, 5.04, 9.97], [2.14, 2.47, 10.15], [4.29, 0.82, 12.76], [2.14, 2.68, 13.01], [2.14, 7.12, 13.01], [0.0, 4.54, 13.25], [2.14, 2.89, 15.85], [4.29, 4.75, 16.09], [4.29, 0.3, 16.09], [2.14, 6.61, 16.34], [4.3, 4.94, 18.97], [2.15, 6.84, 19.16], [2.17, 2.31, 19.07], [8.53, 8.68, 19.41], [2.01, 6.94, 22.0], [8.58, 0.01, 22.22], [0.04, 4.4, 22.0], [1.94, 1.93, 22.23], [0.0, 5.64, 6.8], [6.43, 7.39, 6.89], [6.43, 3.0, 6.75], [4.29, 0.37, 7.11], [6.43, 7.64, 9.71], [8.58, 0.62, 9.94], [8.58, 5.04, 9.97], [6.43, 2.47, 10.15], [8.58, 0.82, 12.76], [6.43, 2.68, 13.01], [6.43, 7.12, 13.01], [4.29, 4.54, 13.25], [6.43, 2.89, 15.85], [8.58, 4.75, 16.09], [8.58, 0.3, 16.09], [6.43, 6.61, 16.34], [8.57, 4.96, 18.91], [6.42, 6.8, 19.24], [6.41, 2.33, 19.16], [4.31, 8.64, 19.35], [6.57, 6.9, 22.25], [4.46, 0.02, 22.28], [4.31, 4.37, 22.14], [6.59, 1.89, 22.76], [1.25, 1.15, 49.25], [1.23, 7.8, 49.25], [7.01, 5.69, 47.86], [7.01, 3.24, 47.85], [3.9, 4.47, 47.47], [1.58, 4.47, 47.47], [4.93, 6.61, 46.98], [0.58, 2.27, 47.11], [4.93, 2.33, 46.98], [0.57, 6.67, 47.11], [5.78, 0.02, 46.35], [8.28, 0.02, 46.33], [2.75, 7.61, 46.34], [2.75, 1.32, 46.33], [5.77, 5.73, 44.98], [8.34, 3.2, 45.0], [5.77, 3.2, 44.98], [8.34, 5.73, 45.0], [2.74, 1.34, 43.83], [2.74, 7.59, 43.84], [8.29, 0.04, 43.72], [5.78, 0.02, 43.73], [0.6, 2.25, 42.93], [4.89, 6.69, 42.93], [0.6, 6.69, 42.93], [4.89, 2.25, 42.93], [1.49, 4.46, 42.14], [4.0, 4.47, 42.14], [7.03, 3.14, 42.07], [7.04, 5.81, 42.07], [1.43, 1.28, 40.83], [4.06, 7.66, 40.83], [1.45, 7.64, 40.83], [4.04, 1.3, 40.83], [7.04, 5.8, 39.6], [7.03, 3.14, 39.6], [4.0, 4.48, 39.53], [1.49, 4.46, 39.53], [4.89, 6.7, 38.73], [0.6, 2.25, 38.73], [4.89, 2.25, 38.74], [0.6, 6.69, 38.73], [5.78, 0.02, 37.94], [8.29, 0.03, 37.94], [2.75, 7.59, 37.87], [2.75, 1.36, 37.87], [5.71, 5.72, 36.64], [8.35, 3.22, 36.64], [5.74, 3.2, 36.64], [8.33, 5.74, 36.63], [2.75, 1.36, 35.4], [2.75, 7.58, 35.4], [8.29, 0.04, 35.33], [5.78, 0.02, 35.33], [0.6, 2.25, 34.54], [4.89, 6.69, 34.53], [0.6, 6.69, 34.54], [4.89, 2.25, 34.53], [1.49, 4.46, 33.74], [4.0, 4.47, 33.74], [7.03, 3.14, 33.67], [7.04, 5.81, 33.67], [1.43, 1.28, 32.44], [4.06, 7.66, 32.44], [1.45, 7.64, 32.44], [4.04, 1.3, 32.44], [7.04, 5.8, 31.2], [7.03, 3.14, 31.2], [4.0, 4.48, 31.13], [1.49, 4.46, 31.13], [4.89, 6.7, 30.34], [0.6, 2.25, 30.34], [4.89, 2.25, 30.34], [0.6, 6.69, 30.34], [5.79, 0.03, 29.53], [8.29, 0.03, 29.53], [2.75, 7.59, 29.5], [2.75, 1.35, 29.5], [5.74, 5.74, 28.25], [8.31, 3.19, 28.27], [5.74, 3.2, 28.26], [8.3, 5.75, 28.26], [2.69, 1.33, 27.03], [2.7, 7.61, 27.03], [8.28, 0.03, 26.9], [5.8, 0.02, 26.91], [0.56, 2.31, 26.28], [4.91, 6.68, 26.17], [0.56, 6.64, 26.28], [4.91, 2.25, 26.18], [1.58, 4.47, 25.79], [3.91, 4.47, 25.87], [7.06, 3.24, 25.3], [7.05, 5.79, 25.2], [3.66, 7.68, 24.27], [3.68, 1.2, 24.31]], "relaxed_positions_A": [[4.29, 5.64, 6.8], [2.14, 7.39, 6.89], [2.14, 3.0, 6.75], [0.0, 0.37, 7.11], [2.14, 7.64, 9.71], [4.29, 0.62, 9.94], [4.29, 5.04, 9.97], [2.14, 2.47, 10.15], [4.29, 0.82, 12.76], [2.14, 2.68, 13.01], [2.14, 7.12, 13.01], [0.0, 4.54, 13.25], [2.14, 2.89, 15.85], [4.29, 4.75, 16.09], [4.29, 0.3, 16.09], [2.14, 6.61, 16.34], [4.3, 4.95, 18.96], [2.15, 6.84, 19.16], [2.17, 2.32, 19.08], [8.52, 8.67, 19.42], [2.0, 6.95, 21.99], [8.57, 0.02, 22.25], [0.05, 4.4, 22.01], [1.93, 1.94, 22.23], [0.0, 5.64, 6.8], [6.43, 7.39, 6.89], [6.43, 3.0, 6.75], [4.29, 0.37, 7.11], [6.43, 7.64, 9.71], [8.58, 0.62, 9.94], [8.58, 5.04, 9.97], [6.43, 2.47, 10.15], [8.58, 0.82, 12.76], [6.43, 2.68, 13.01], [6.43, 7.12, 13.01], [4.29, 4.54, 13.25], [6.43, 2.89, 15.85], [8.58, 4.75, 16.09], [8.58, 0.3, 16.09], [6.43, 6.61, 16.34], [8.57, 4.97, 18.9], [6.42, 6.81, 19.23], [6.41, 2.33, 19.17], [4.31, 8.64, 19.34], [6.57, 6.91, 22.25], [4.42, 0.02, 22.28], [4.3, 4.38, 22.15], [6.57, 1.88, 22.77], [1.24, 1.15, 49.26], [1.22, 7.8, 49.26], [7.0, 5.69, 47.86], [7.0, 3.24, 47.86], [3.89, 4.47, 47.48], [1.57, 4.47, 47.48], [4.92, 6.61, 46.99], [0.57, 2.27, 47.12], [4.92, 2.33, 46.99], [0.56, 6.67, 47.12], [5.77, 0.02, 46.36], [8.27, 0.02, 46.34], [2.74, 7.61, 46.35], [2.74, 1.32, 46.34], [5.76, 5.73, 44.98], [8.33, 3.2, 45.01], [5.76, 3.2, 44.99], [8.33, 5.73, 45.01], [2.73, 1.34, 43.84], [2.73, 7.59, 43.84], [8.28, 0.04, 43.73], [5.77, 0.02, 43.73], [0.59, 2.25, 42.94], [4.88, 6.69, 42.94], [0.59, 6.69, 42.94], [4.88, 2.25, 42.94], [1.48, 4.46, 42.15], [3.99, 4.47, 42.15], [7.02, 3.14, 42.08], [7.03, 5.81, 42.08], [1.42, 1.28, 40.84], [4.05, 7.66, 40.84], [1.44, 7.64, 40.84], [4.03, 1.3, 40.84], [7.03, 5.8, 39.61], [7.02, 3.14, 39.61], [3.99, 4.48, 39.54], [1.48, 4.46, 39.54], [4.88, 6.7, 38.74], [0.59, 2.25, 38.74], [4.88, 2.25, 38.74], [0.59, 6.69, 38.74], [5.77, 0.02, 37.95], [8.28, 0.03, 37.95], [2.74, 7.59, 37.88], [2.74, 1.36, 37.88], [5.7, 5.72, 36.64], [8.34, 3.22, 36.64], [5.73, 3.2, 36.65], [8.32, 5.74, 36.64], [2.74, 1.36, 35.41], [2.74, 7.58, 35.41], [8.28, 0.04, 35.34], [5.77, 0.02, 35.34], [0.59, 2.25, 34.55], [4.88, 6.69, 34.54], [0.59, 6.69, 34.55], [4.88, 2.25, 34.54], [1.48, 4.46, 33.75], [3.99, 4.47, 33.75], [7.02, 3.14, 33.68], [7.03, 5.81, 33.68], [1.42, 1.28, 32.45], [4.05, 7.66, 32.45], [1.44, 7.64, 32.45], [4.03, 1.3, 32.45], [7.03, 5.8, 31.21], [7.02, 3.14, 31.21], [3.99, 4.48, 31.14], [1.48, 4.46, 31.14], [4.88, 6.7, 30.35], [0.59, 2.25, 30.35], [4.88, 2.25, 30.35], [0.59, 6.69, 30.35], [5.77, 0.03, 29.54], [8.28, 0.03, 29.54], [2.74, 7.59, 29.48], [2.74, 1.35, 29.48], [5.73, 5.75, 28.26], [8.31, 3.21, 28.28], [5.73, 3.2, 28.27], [8.31, 5.75, 28.27], [2.72, 1.32, 27.01], [2.72, 7.62, 27.01], [8.28, 0.03, 26.91], [5.8, 0.02, 26.93], [0.57, 2.31, 26.29], [4.92, 6.68, 26.16], [0.56, 6.65, 26.27], [4.93, 2.25, 26.17], [1.6, 4.47, 25.84], [3.92, 4.47, 25.9], [7.09, 3.22, 25.29], [7.07, 5.82, 25.19], [3.67, 7.67, 24.27], [3.7, 1.21, 24.3]], "largest_force_eV_per_A": 0.041}, "notes_on_the_results": {"warnings": ["Alone, the slab of IrAs₃ has states deep in its gap, as a face that isn't fully reconstructed does. Its bare levels, the dipole and the work may therefore be far from a real surface's, and so may the line-up where the crystals hardly bond.", "The joined cell has next to no gap in r²SCAN, so the offsets depend on how the states there are filled."]}, "run_times": ["structure search with the learned potential PET-MAD and D3 (144 atoms): 241 s on 16 vCPUs (AMD EPYC).", "r²SCAN+rVV10 potentials and edges of a bulk crystal in our DFT code, 2 runs (4 to 16 atoms): 6 to 7 s each on 16 vCPUs (AMD EPYC).", "HSE06 band edges of a bulk crystal in our DFT code, 2 runs (4 to 16 atoms): 7 to 31 s each on 16 vCPUs (AMD EPYC).", "r²SCAN+rVV10 relaxation of a slab in our DFT code, 3 runs (48 to 144 atoms): 22 to 342 s each on 16 vCPUs (AMD EPYC, Intel Xeon).", "r²SCAN+rVV10 single point of a slab in our DFT code, 3 runs (48 to 144 atoms): 56 to 633 s each on 16 vCPUs (AMD EPYC)."]}